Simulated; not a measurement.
{"formula": "Sr2CeCu2S5", "space_group": "C2/m", "property": "orbital make-up of the electronic states", "method": {"name": "r²SCAN, with Löwdin's projections of the states", "program": "our DFT code", "known_error": "In our tests on 61 crystals, our DFT code and VASP agreed within 0.05 eV on a centre and 1 point on a share nine times in ten, but another choice of orbitals often changes a share by 10 to 60% of itself, and typically moves a centre by 0.1 eV, or by 0.3 for an early metal's d and 0.7 for a metal's p."}, "notes": ["Our DFT code projects the states on free atoms' orbitals, made orthogonal by Löwdin's method, and our own script averages over energy, so counts and shares are approximate.", "A shell's centre is the mean energy of the middle 80% of its filled states, over all its element's atoms, and its marks are the means around their 10% and 90% points. Its count includes its share of the bonds, so a formally empty shell has one too.", "Energies are from the valence-band top, and states are counted down to −12 eV, or −17 for Ce 5d and S 3p. A shell may have gaps between its marks, so its centre is a mean and needn't be a level. Weight in a distant band can pull a mark far out, and the centre too.", "The shares of the highest filled and the lowest empty state are means over any states that are degenerate with them. Those within 0.3 eV can differ, since a flatter band nearby can outweigh that state.", "The rest of the states lies in shells that aren't named, such as most elements' outer s, or in no orbital, as between the atoms. Most metals' empty p shells aren't projected on, so their neighbours' counts and shares take in part of that weight.", "The empty d shell of Sr is projected on for the shares, and not for the counts.", "The d shells of Sr and Ce are wide enough to take in part of the neighbours' states, so their weight in the filled states can be too high.", "These states are calculated without spin–orbit coupling, which would split Ce 4f.", "The remaining notes are on the crystal's structure and ground state.", "r²SCAN leaves the 4f electron of trivalent Ce at the Fermi level, which can make an insulator a metal. A partly filled 4f shell has several states in r²SCAN, and a calculation can end in one that is up to 0.1 eV per atom above the lowest.", "r²SCAN puts Cu's and Ag's filled d levels too high, so such a compound's gap is typically 0.6 to 1.1 eV too narrow, and can close."], "caution": "The crystal's structure or ground state is in some doubt; see the notes after the results.", "structure": {"cell": {"a": 13.052, "b": 3.999, "c": 9.296, "beta": 115.61}, "sites": [["Sr", "4i", 0.1719, 0, 0.6942], ["Ce", "2a", 0, 0, 0], ["Cu", "4i", 0.4417, 0, 0.7014], ["S", "2d", 0, 0.5, 0.5], ["S", "4i", 0.155, 0, 0.3103], ["S", "4i", 0.3842, 0, 0.0744]], "relaxed_in": "r²SCAN", "starting_structure": "a guess, made by putting other elements into another crystal's structure, and relaxing or resizing it with learned potentials"}, "values": {"filled_shells": {"Ce 5d": {"electrons_per_atom": 2.2, "centre_eV": null, "lower_mark_eV": null, "upper_mark_eV": -1.3}, "Ce 4f": {"electrons_per_atom": 1.0, "centre_eV": -1.26, "lower_mark_eV": -3.1, "upper_mark_eV": -0.3}, "Cu 3d": {"electrons_per_atom": 9.7, "centre_eV": -2.04, "lower_mark_eV": -3.7, "upper_mark_eV": -0.7}, "S 3p": {"electrons_per_atom": 5.0, "centre_eV": -2.93, "lower_mark_eV": -4.5, "upper_mark_eV": -0.9}}, "shares_within_0.3_eV_of_the_valence_band_top_percent": {"S 3p": 43, "Cu 3d": 40, "Ce 4f": 9, "Sr 4d": 3, "Ce 5d": 2, "the rest": 3}, "shares_within_0.3_eV_of_the_conduction_band_bottom_percent": {"Ce 4f": 96, "S 3p": 2, "Ce 5d": 1, "Cu 3d": 1, "the rest": 1}, "shares_of_the_highest_filled_state_percent": {"S 3p": 48, "Cu 3d": 38, "Ce 4f": 11, "Sr 4d": 2, "the rest": 1}, "shares_of_the_lowest_empty_state_percent": {"Ce 4f": 98, "the rest": 1}}, "ground_state": {"method": "r²SCAN", "program": "our DFT code", "energy_above_hull_meV_per_atom": 0, "magnetic_order": "none"}, "notes_on_the_results": {"notes": ["Part of Ce 5d lies far down, among the s bands, which pull its lower mark down to −12.7 eV, and can pull its centre too, which comes out at −4.32 eV, so neither is given as a value.", "The remaining notes are on the crystal's structure and ground state.", "Its Ce comes out tetravalent, with no moment, which is doubtful in a compound without N, O, F or Cl: in our tests Ce was trivalent in all 30 such compounds that had a gap and a measured structure, though most of their formulas ask for that. So the real crystal, if it exists, may have moments on Ce, and then a narrower gap or none, whatever the method's usual error."]}, "run_times": {"this_property": ["Our DFT code, r²SCAN single point with density of states, 2 runs (10 atoms, 8×8×8 k-mesh, 15×15×15 k-mesh for the density of states): 1.9 to 3.1 min each on 16 vCPUs (Intel Xeon).", "Of these, the runs added for the analysis of the shells (methods run: r²SCAN) used 31 vCPU-minutes.", "Of these, the runs added for the analysis of the band edges (methods run: r²SCAN) used 49 vCPU-minutes.", "A calculation may also rest on runs that weren't added for it."]}}